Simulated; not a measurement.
{"material": "P2₁/m HfSe₃(001) on P4mm PbTiO₃(100)", "family": "junctions of semiconductors and insulators", "design": {"substrate": "PbTiO3", "film": "HfSe3", "fit": 1}, "method": "One abrupt interface between two stoichiometric slabs in vacuum, at 0 K, with the film strained to the substrate. Indices are on the axes of each space group's standard setting. Each crystal was relaxed beforehand in r²SCAN+rVV10 in VASP. The learned potential PET-MAD ranked its faces and endings, and with D3 chose the arrangement, and but for magnetic metals and some other magnets set the film's thinning and inner displacements and each slab's far face, which DFT holds as they are. r²SCAN+rVV10 in our DFT code (PAW, 480 eV, dipole correction) relaxed up to 6 Å on each side of the interface, and the same atoms of each slab alone, for up to three pairs of endings. The values are those of the pair with the highest work of separation less the cost of its two cuts, which is the potential's less what the bare slabs gain in DFT. Band edges are those of the unstrained bulk crystals in HSE06, plus any spin–orbit shift from r²SCAN in VASP, lined up by the atoms' potentials in each slab's middle, and followed to the interface along any field there.", "check_against_measurements": {"summary": "The valence offsets were compared with published measurements on 103 pairs, whatever face was measured, and the conduction offsets on 40, many of them derived from measured gaps. They were 0.91 and 0.93 eV off (root mean square). Half of the valence offsets were within 0.38 eV, but 19 missed by over 1 eV, and the worst by 3.9 eV. Sorted afterwards, those with a face that is said to be made neutral by a partly filled plane, or with a warning of a field, did no better than predicting no change, and those with a gap of over 6 eV were about 1.2 eV off. The work and the dipole are unchecked. About a fifth of the library was added after this comparison: most of its magnets, ordered alloys and semimetals, every crystal of over 24 atoms, and those with Pr, Nd or a noble gas.", "properties": {"valence offset": {"bar": "missed, with a mean error in a change of 0.92 eV, against a bar of 0.35 and 1.76 for predicting no change", "least_change_taken_as_resolved": "0.95 eV"}, "conduction offset": {"bar": "missed, with a mean error in a change of 0.70 eV, against a bar of 0.35 and 1.42 for predicting no change", "least_change_taken_as_resolved": "0.95 eV"}}}, "warnings": ["Nothing tests how far the two crystals would react in time, or whether this interface could be grown. Other faces, endings or oxygen contents can give very different values."], "substrate": {"formula": "PbTiO3", "space_group": "P4mm", "lattice_lengths_A": [3.895, 3.895, 4.133], "face": "(100)", "cells_in_the_ending": 1, "outer_planes_before_relaxing": "TiO₂, PbO at 1.9 Å", "on_the_relaxed_bare_face": "each element's outermost atom lies at a depth of 0.0 Å for O, 0.2 Å for Ti and 1.7 Å for Pb", "hse06_gap_eV": 2.86, "r2scan_rvv10_gap_without_spin_orbit_coupling_eV": 2.0, "spin_orbit_coupling_included": true, "bare_ionisation_energy_eV": 6.21, "bare_electron_affinity_eV": 3.35}, "film": {"formula": "HfSe3", "space_group": "P2_1/m", "lattice_lengths_A": [5.377, 3.723, 9.495], "face": "(001)", "cells_in_the_ending": 1, "outer_planes_before_relaxing": "Se₂, Hf at 1.6 Å, Se at 2.6 Å", "on_the_relaxed_bare_face": "each element's outermost atom lies at a depth of 0.0 Å for Se and 1.6 Å for Hf", "note": "The lattice lengths are the unstrained crystal's, and the bare levels the strained film's.", "hse06_gap_eV": 0.83, "r2scan_rvv10_gap_without_spin_orbit_coupling_eV": 0.45, "spin_orbit_coupling_included": true, "bare_ionisation_energy_eV": 5.76, "bare_electron_affinity_eV": 4.94}, "fit": "3 cells of HfSe₃(001) on 4 of PbTiO₃(100), with [010] along [010], in 64.4 Å² and 172 atoms; the film is strained by +4.6% and +2.5% in the plane and −1.8% along its normal", "values": {"valence_offset_eV": -0.11, "conduction_offset_eV": -2.14, "work_of_separation_J_per_m2": 0.42, "shortest_distance_across_A": 3.01, "interface_dipole_eV": -0.55, "alignment": "between types I and II, as the two valence edges are nearly level"}, "standard_errors": {}, "definitions": {"valence_offset_eV": "The film's valence edge less the substrate's.", "conduction_offset_eV": "The film's conduction edge less the substrate's.", "work_of_separation_J_per_m2": "The energy to part the interface into two relaxed slabs, with the film still strained.", "shortest_distance_across_A": "The shortest distance between an atom of the substrate and one of the film.", "interface_dipole_eV": "How far joining raises the film's levels against the substrate's, from where a common vacuum level puts them."}, "search": ["the learned potential PET-MAD, with D3's dispersion, relaxed 32 placings of 2 pairs of endings, and has a work of separation of 0.56 J/m² for this one", "PbTiO₃ ends, before relaxing and in one cell of its face, in TiO₂, PbO at 1.9 Å", "HfSe₃ ends, before relaxing and in one cell of its face, in Se₂, Hf at 1.6 Å, Se at 2.6 Å"], "other_endings": ["in the same DFT with PbTiO₃ ending in PbO, TiO₂ at 1.9 Å, which ranks 0.15 J/m² behind: valence offset −0.70 eV, conduction offset −2.73 eV, dipole −0.07 eV and work of separation 0.29 J/m², with a bare ionisation energy of 5.14 eV for PbTiO₃ and Se–Pb nearest across (its joined cell's furthest atom, of Pb, moved 0.20 Å; less sure, for charge in r²SCAN's own bands)"], "bonding": "shortest distance across 3.01 Å (Se–Ti, the film's atom first); contacts within 1.17 times their covalent radii and 0.7 Å of both atoms' shortest: Se–Ti 6.2 per nm² at 3.01–3.17 Å", "structure": {"cell_A": [[3.895, 0.0, 0.0], [0.0, 16.532, 0.0], [0.0, 0.0, 60.48]], "symbols": "Pb O Ti O O Pb O Ti O O Pb O Ti O O Pb O Ti O O Pb O Ti O O Pb O Ti O O Pb O Ti O O Pb O Ti O O Pb O Ti O O Pb O Ti O O Pb O Ti O O Pb O Ti O O Pb O Ti O O Pb O Ti O O Pb O Ti O O Pb O Ti O O Pb O Ti O O Pb O Ti O O Pb O Ti O O Pb O Ti O O Se Se Hf Se Se Hf Se Se Se Se Hf Se Se Hf Se Se Se Se Hf Se Se Hf Se Se Se Se Hf Se Se Hf Se Se Se Se Hf Se Se Hf Se Se Se Se Hf Se Se Hf Se Se Se Se Hf Se Se Hf Se Se Se Se Hf Se Se Hf Se Se Se Se Hf Se Se Hf Se Se", "substrate_atoms": 100, "positions_from_the_learned_potential_A": [[0.01, 16.36, 7.81], [1.95, 2.58, 7.8], [1.95, 2.21, 9.64], [1.94, 0.44, 9.66], [3.89, 2.58, 9.67], [0.01, 16.52, 11.67], [1.94, 2.56, 11.65], [1.95, 2.23, 13.58], [1.95, 0.44, 13.58], [0.0, 2.54, 13.58], [0.0, 0.02, 15.53], [1.95, 2.54, 15.53], [1.95, 2.23, 17.48], [1.95, 0.44, 17.48], [0.0, 2.54, 17.48], [0.0, 0.02, 19.42], [1.95, 2.54, 19.42], [1.96, 2.25, 21.36], [1.95, 0.47, 21.36], [3.89, 2.54, 21.35], [0.0, 0.06, 23.37], [1.95, 2.51, 23.34], [1.96, 2.18, 25.16], [1.95, 0.42, 25.1], [0.0, 2.49, 25.34], [0.01, 3.96, 7.81], [1.95, 6.71, 7.8], [1.95, 6.35, 9.64], [1.94, 4.57, 9.66], [3.89, 6.71, 9.67], [0.01, 4.12, 11.67], [1.94, 6.69, 11.65], [1.95, 6.36, 13.58], [1.95, 4.58, 13.58], [0.0, 6.68, 13.58], [0.0, 4.15, 15.53], [1.95, 6.68, 15.53], [1.95, 6.36, 17.48], [1.95, 4.58, 17.48], [0.0, 6.68, 17.48], [0.0, 4.15, 19.42], [1.95, 6.68, 19.42], [1.95, 6.34, 21.35], [1.95, 4.58, 21.34], [3.89, 6.68, 21.34], [0.01, 4.22, 23.55], [1.94, 6.67, 23.28], [1.96, 6.4, 25.14], [1.95, 4.62, 25.16], [3.89, 6.62, 25.22], [0.01, 8.09, 7.81], [1.95, 10.85, 7.8], [1.95, 10.48, 9.64], [1.94, 8.7, 9.66], [3.89, 10.84, 9.67], [0.01, 8.25, 11.67], [1.94, 10.82, 11.65], [1.95, 10.5, 13.58], [1.95, 8.71, 13.58], [0.0, 10.81, 13.58], [0.0, 8.28, 15.53], [1.95, 10.81, 15.53], [1.95, 10.5, 17.48], [1.95, 8.71, 17.48], [0.0, 10.81, 17.48], [0.0, 8.28, 19.42], [1.95, 10.81, 19.42], [1.94, 10.51, 21.37], [1.95, 8.74, 21.35], [3.89, 10.81, 21.35], [0.01, 8.32, 23.36], [1.94, 10.76, 23.34], [1.96, 10.42, 25.18], [1.95, 8.66, 25.18], [3.89, 10.75, 25.3], [0.01, 12.23, 7.81], [1.95, 14.98, 7.8], [1.95, 14.61, 9.64], [1.94, 12.84, 9.66], [3.89, 14.98, 9.67], [0.01, 12.38, 11.67], [1.94, 14.96, 11.65], [1.95, 14.63, 13.58], [1.95, 12.84, 13.58], [0.0, 14.94, 13.58], [0.0, 12.41, 15.53], [1.95, 14.94, 15.53], [1.95, 14.63, 17.48], [1.95, 12.84, 17.48], [0.0, 14.94, 17.48], [0.0, 12.41, 19.42], [1.95, 14.94, 19.42], [1.95, 14.6, 21.35], [1.95, 12.84, 21.34], [0.0, 14.94, 21.34], [0.0, 12.46, 23.57], [1.95, 14.91, 23.29], [1.94, 14.68, 25.15], [1.95, 12.91, 25.19], [0.0, 14.92, 25.27], [3.87, 1.17, 52.68], [3.89, 4.33, 52.68], [1.93, 5.5, 51.11], [1.93, 2.74, 50.15], [3.88, 5.5, 49.19], [3.88, 2.74, 48.23], [1.93, 3.91, 46.66], [1.93, 1.58, 46.64], [3.87, 5.4, 43.44], [3.89, 3.07, 43.43], [1.93, 4.23, 41.86], [1.93, 1.48, 40.9], [3.88, 4.24, 39.94], [3.88, 1.48, 38.98], [1.93, 2.65, 37.41], [1.93, 5.83, 37.39], [3.87, 4.14, 34.19], [3.89, 1.81, 34.18], [1.93, 2.97, 32.61], [1.93, 5.75, 31.65], [3.88, 2.97, 30.69], [3.88, 5.74, 29.74], [1.93, 1.41, 28.12], [1.93, 4.49, 28.33], [3.87, 12.19, 52.68], [3.89, 15.35, 52.68], [1.93, 16.53, 51.11], [1.93, 13.77, 50.15], [3.88, 16.52, 49.19], [3.88, 13.76, 48.23], [1.93, 14.93, 46.66], [1.93, 12.6, 46.64], [3.87, 16.43, 43.44], [3.89, 14.09, 43.43], [1.93, 15.26, 41.86], [1.93, 12.5, 40.9], [3.88, 15.26, 39.94], [3.88, 12.5, 38.98], [1.93, 13.67, 37.41], [1.93, 0.31, 37.39], [3.87, 15.16, 34.19], [3.89, 12.83, 34.18], [1.93, 13.99, 32.61], [1.93, 0.22, 31.6], [3.88, 14.01, 30.69], [3.88, 0.21, 29.69], [1.91, 12.5, 28.35], [1.94, 15.57, 28.08], [3.87, 6.68, 52.68], [3.89, 9.84, 52.68], [1.93, 11.02, 51.11], [1.93, 8.26, 50.15], [3.88, 11.01, 49.19], [3.88, 8.25, 48.23], [1.93, 9.42, 46.66], [1.93, 7.09, 46.64], [3.87, 10.92, 43.44], [3.89, 8.58, 43.43], [1.93, 9.75, 41.86], [1.93, 6.99, 40.9], [3.88, 9.75, 39.94], [3.88, 6.99, 38.98], [1.93, 8.16, 37.41], [1.93, 11.34, 37.39], [3.87, 9.65, 34.19], [3.89, 7.32, 34.18], [1.93, 8.48, 32.61], [1.93, 11.23, 31.66], [3.88, 8.49, 30.66], [3.87, 11.25, 29.76], [1.93, 6.84, 28.03], [1.93, 10.16, 28.05]], "relaxed_positions_A": [[0.01, 16.36, 7.81], [1.95, 2.58, 7.8], [1.95, 2.21, 9.64], [1.94, 0.44, 9.66], [3.89, 2.58, 9.67], [0.01, 16.52, 11.67], [1.94, 2.56, 11.65], [1.95, 2.23, 13.58], [1.95, 0.44, 13.58], [0.0, 2.54, 13.58], [0.0, 0.02, 15.53], [1.95, 2.54, 15.53], [1.95, 2.23, 17.48], [1.95, 0.44, 17.48], [0.0, 2.54, 17.48], [0.0, 0.02, 19.42], [1.95, 2.54, 19.42], [1.95, 2.25, 21.35], [1.95, 0.47, 21.38], [3.9, 2.53, 21.36], [0.0, 0.08, 23.33], [1.95, 2.51, 23.35], [1.95, 2.2, 25.15], [1.95, 0.44, 25.18], [-0.0, 2.52, 25.37], [0.01, 3.96, 7.81], [1.95, 6.71, 7.8], [1.95, 6.35, 9.64], [1.94, 4.57, 9.66], [3.89, 6.71, 9.67], [0.01, 4.12, 11.67], [1.94, 6.69, 11.65], [1.95, 6.36, 13.58], [1.95, 4.58, 13.58], [0.0, 6.68, 13.58], [0.0, 4.15, 15.53], [1.95, 6.68, 15.53], [1.95, 6.36, 17.48], [1.95, 4.58, 17.48], [0.0, 6.68, 17.48], [0.0, 4.15, 19.42], [1.95, 6.68, 19.42], [1.95, 6.33, 21.33], [1.95, 4.57, 21.35], [3.9, 6.68, 21.36], [0.0, 4.24, 23.58], [1.95, 6.68, 23.29], [1.95, 6.44, 25.11], [1.95, 4.65, 25.18], [3.89, 6.65, 25.25], [0.01, 8.09, 7.81], [1.95, 10.85, 7.8], [1.95, 10.48, 9.64], [1.94, 8.7, 9.66], [3.89, 10.84, 9.67], [0.01, 8.25, 11.67], [1.94, 10.82, 11.65], [1.95, 10.5, 13.58], [1.95, 8.71, 13.58], [0.0, 10.81, 13.58], [0.0, 8.28, 15.53], [1.95, 10.81, 15.53], [1.95, 10.5, 17.48], [1.95, 8.71, 17.48], [0.0, 10.81, 17.48], [0.0, 8.28, 19.42], [1.95, 10.81, 19.42], [1.95, 10.52, 21.35], [1.95, 8.74, 21.37], [3.9, 10.8, 21.37], [0.0, 8.35, 23.31], [1.95, 10.75, 23.36], [1.95, 10.43, 25.16], [1.95, 8.67, 25.21], [3.89, 10.77, 25.35], [0.01, 12.23, 7.81], [1.95, 14.98, 7.8], [1.95, 14.61, 9.64], [1.94, 12.84, 9.66], [3.89, 14.98, 9.67], [0.01, 12.38, 11.67], [1.94, 14.96, 11.65], [1.95, 14.63, 13.58], [1.95, 12.84, 13.58], [0.0, 14.94, 13.58], [0.0, 12.41, 15.53], [1.95, 14.94, 15.53], [1.95, 14.63, 17.48], [1.95, 12.84, 17.48], [0.0, 14.94, 17.48], [0.0, 12.41, 19.42], [1.95, 14.94, 19.42], [1.95, 14.6, 21.33], [1.95, 12.84, 21.36], [0.0, 14.94, 21.36], [-0.0, 12.49, 23.59], [1.95, 14.94, 23.3], [1.95, 14.7, 25.12], [1.95, 12.92, 25.19], [-0.0, 14.93, 25.29], [3.87, 1.18, 52.73], [3.89, 4.34, 52.74], [1.93, 5.52, 51.17], [1.93, 2.76, 50.21], [3.88, 5.51, 49.25], [3.88, 2.75, 48.29], [1.93, 3.92, 46.72], [1.94, 1.59, 46.7], [3.87, 5.42, 43.5], [3.89, 3.08, 43.49], [1.93, 4.25, 41.92], [1.93, 1.49, 40.96], [3.88, 4.25, 40.0], [3.88, 1.49, 39.04], [1.93, 2.66, 37.47], [1.94, 5.84, 37.45], [3.87, 4.15, 34.25], [3.89, 1.82, 34.24], [1.93, 2.98, 32.67], [1.93, 5.75, 31.72], [3.88, 2.98, 30.75], [3.88, 5.74, 29.79], [1.93, 1.41, 28.21], [1.93, 4.52, 28.32], [3.87, 12.2, 52.73], [3.89, 15.36, 52.74], [1.93, 16.54, 51.17], [1.93, 13.78, 50.21], [3.88, 16.53, 49.25], [3.88, 13.77, 48.29], [1.93, 14.94, 46.72], [1.94, 12.61, 46.7], [3.87, 16.44, 43.5], [3.89, 14.1, 43.49], [1.93, 15.27, 41.92], [1.93, 12.51, 40.96], [3.88, 15.27, 40.0], [3.88, 12.51, 39.04], [1.93, 13.68, 37.47], [1.94, 0.33, 37.45], [3.87, 15.18, 34.25], [3.89, 12.84, 34.24], [1.93, 14.01, 32.67], [1.93, 0.23, 31.69], [3.88, 14.01, 30.75], [3.88, 0.22, 29.76], [1.93, 12.47, 28.34], [1.94, 15.59, 28.17], [3.87, 6.69, 52.73], [3.89, 9.85, 52.74], [1.93, 11.03, 51.17], [1.93, 8.27, 50.21], [3.88, 11.02, 49.25], [3.88, 8.26, 48.29], [1.93, 9.43, 46.72], [1.94, 7.1, 46.7], [3.87, 10.93, 43.5], [3.89, 8.59, 43.49], [1.93, 9.76, 41.92], [1.93, 7.0, 40.96], [3.88, 9.76, 40.0], [3.88, 7.0, 39.04], [1.93, 8.17, 37.47], [1.94, 11.35, 37.45], [3.87, 9.66, 34.25], [3.89, 7.33, 34.24], [1.93, 8.49, 32.67], [1.93, 11.24, 31.73], [3.88, 8.5, 30.73], [3.88, 11.26, 29.8], [1.94, 6.87, 28.14], [1.93, 10.13, 28.16]], "largest_force_eV_per_A": 0.077}, "notes_on_the_results": {"warnings": ["In the slab of HfSe₃, the elements' potentials have shifted from the bulk's by amounts that differ by 0.33 eV, and their mean places its edges."]}, "run_times": ["structure search with the learned potential PET-MAD and D3 (172 atoms): 252 s on 16 vCPUs (AMD EPYC).", "r²SCAN+rVV10 potentials and edges of a bulk crystal in our DFT code, 2 runs (5 to 8 atoms): 4 to 6 s each on 16 vCPUs (AMD EPYC).", "HSE06 band edges of a bulk crystal in our DFT code, 2 runs (5 to 8 atoms): 10 to 15 s each on 16 vCPUs (AMD EPYC).", "r²SCAN+rVV10 relaxation of a slab in our DFT code, 5 runs (72 to 172 atoms): 171 to 1,353 s each on 16 vCPUs (Intel Xeon).", "r²SCAN+rVV10 single point of a slab in our DFT code, 5 runs (72 to 172 atoms): 67 to 619 s each on 16 vCPUs (Intel Xeon)."]}